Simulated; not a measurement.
{"property": "nucleation of a metal on a surface: a small cluster, flat against heaped", "metal": "Mo", "atoms": 6, "substrate": "α-cristobalite SiO₂(101) with 2.4 OSiMe₃ and 2.4 OH per nm²", "series": ["Mo clusters on α-cristobalite SiO₂(101) with 2.4 OSiMe₃ and 2.4 OH per nm², by the number of atoms", "Clusters of 6 atoms on α-cristobalite SiO₂(101) with 2.4 OSiMe₃ and 2.4 OH per nm², by the metal", "Clusters of 6 Mo atoms, by the substrate"], "slab": "The slab was cut from the bulk crystal, with two sheets of tetrahedra. Its lowest layers are held at the bulk's places, and their cut bonds are capped with H. Its top was annealed with the learned potential PET-MAD-S 1.6, and r²SCAN+rVV10 then chose among several forms. SiMe₃ took the place of H in half of the silanols. Its cell has 160 atoms. The groups are crowded, and this is one of several ways to place them.", "method": "Plane-wave PAW DFT, with a dipole correction, a 2×2 k-mesh and 0.03 eV of Gaussian smearing, from which the energies are extrapolated to none. r²SCAN+rVV10 (cutoff 570 eV) chose the structures. PBEsol (510 eV) and rev-vdW-DF2 (510 eV) relaxed those again wherever they give a value, with no wider search. All are on r²SCAN+rVV10's lattice. HSE06+D3(BJ) (510 eV) gives single points on r²SCAN+rVV10's structures. In the DFT code each final energy had a search for lower electronic states with collinear spins, which doesn't try every magnetic order. There is no spin–orbit, zero-point or thermal term, and no vibrations were calculated. The free atom is in each method's lowest state, which needn't be the real atom's.", "search": "The learned potentials PET-MAD-S v1.6.0 and PET-OMat-S v1.0.0 (with D3) and a third one relaxed 670 random, grown and altered starts, some of them as deep as the lone adatom, and any that split or came within 4.3 Å of its periodic image was dropped. r²SCAN+rVV10 at 450 eV on a 1×1 k-mesh shifted off Γ began to relax 33 of their low structures, and went on with 9, of which 3 had the full settings. A potential also chose some of the relaxations' steps, but every structure here ends on DFT's own forces (at most 0.06 eV/Å, or 0.08 in the other relaxed methods).", "definitions": "A cluster is heaped if an atom sits on top of others, or stands over 1.2 Å above one and clearly further from the slab, so an upright one counts. Any other is called flat, and can be tilted, puckered or even three-dimensional. Either may be a saddle. One under which a bond of the slab has parted counts apart, as reacted. Reactions, alloying and defects weren't searched for. But for their difference, the energies are of the lower of flat and heaped, and a positive binding is a gain.", "known_errors": "This method missed our own marks against measurements. In r²SCAN+rVV10, dimers' binding on metals had a median error of 47% (0.09 eV; always guessing the measured median gives 34%), too strong in 6 of 14, with the right sign in 10 of 11 changes over 0.1 eV. Lone atoms' binding, nearly all on metals, had a median error of 26% (0.53 eV; always guessing the measured median gives 15%), too strong in 21 of 26, with the right sign in 48 of 62 changes over 0.1 eV. Whether the flat cluster of six is the lower gave the observed wetting in 50 of 59 pairs, and wrongly said 'wets' in 9 and 'does not wet' in 0, while guessing that metals alone are wetted gets 50. No nitride, silica or passivated face was among these. A search of twice the effort from another seed, on 25 random pairs of this sort, ended over 0.1 eV lower for 8 of 129 structures and as much higher for 1 (by at most 1.2 eV, or 11% of that one's binding against free atoms). It found 6 forms that the first hadn't, and missed 3. With a denser mesh (and a metal one layer thicker) or a wider sheet, the binding per atom of 12 clusters of four against free atoms moved by at most 0.09 eV (2%). Heaped less flat moved by at most 0.11 eV (10% of its mean size), but for one case whose new search missed the lowest heap, by 2.0 eV.", "doubts": ["Some of these results are doubtful; see the notes after them."], "energies_eV": {"binding per atom, against lone adatoms": {"r²SCAN+rVV10": 2.51, "PBEsol": 3.89, "rev-vdW-DF2": 3.44, "HSE06+D3(BJ)": 2.16}, "binding of the last atom, against a lone adatom": {"r²SCAN+rVV10": 3.76, "PBEsol": 5.15, "rev-vdW-DF2": 4.68}, "energy per atom over the bulk metal": {"r²SCAN+rVV10": 3.04, "PBEsol": 2.98, "rev-vdW-DF2": 2.91}, "binding per atom, against free atoms": {"r²SCAN+rVV10": 2.95, "PBEsol": 4.14, "rev-vdW-DF2": 3.85, "HSE06+D3(BJ)": 2.79}, "binding against two clusters, of 4 and 2 atoms": {"r²SCAN+rVV10": 4.51, "PBEsol": 5.39, "rev-vdW-DF2": 4.71, "HSE06+D3(BJ)": 4.04}, "binding against two clusters, of 3 and 3 atoms": {"r²SCAN+rVV10": 5.99, "PBEsol": 7.06, "rev-vdW-DF2": 6.23}}, "agreement_on_the_sign": {"binding per atom, against lone adatoms": "all 4 methods agree"}, "forms_not_found": {"flat": "Of the flat structures that r²SCAN+rVV10 followed, 9 became heaped and 1 reacted with the surface."}, "reacted_over_the_lowest_intact_in_r²SCAN+rVV10_eV": -2.08, "structures_in_r²SCAN+rVV10": {"surface_cell_ang": [[12.86, 0.0], [-2.05, 12.69]], "heaped": {"shape": "three-dimensional", "raised_atoms": 2, "distances_between_neighbours_ang": [2.16, 2.27, 2.29, 2.33, 2.37, 2.4, 2.58, 2.67, 2.71, 2.72, 2.75, 2.78], "each_atom's_nearest_in_the_slab_ang": ["O 2.33, H 2.53", "H 2.23, H 2.37, C 2.50", "H 2.21, H 2.22, C 2.59", "H 2.60, H 2.79", "H 2.07, C 2.53", "H 3.30"], "heights_over_the_clean_slab's_highest_atom_but_H_ang": [-1.48, -0.3, 0.03, 1.07, -1.08, 1.3], "largest_move_of_a_slab_atom_but_H_ang": 1.14, "bader_charge_e": 0.41, "atoms'_Hirshfeld_moments_muB": [0.0, 0.0, 0.0, 0.0, 0.0, 0.0], "moment_of_the_cell_muB": 0.0, "highest_filled_and_lowest_empty_level_on_the_mesh_from_the_vacuum_eV": [-3.04, -1.9], "binding_within_the_cluster_lifted_off_and_frozen_eV": 15.15, "binding_of_that_frozen_cluster_to_the_slab_eV": 2.53, "distance_to_its_periodic_image_ang": 9.5, "atoms_from_its_middle_ang": ["Mo -0.02 1.09 -1.40", "Mo -1.74 0.17 -0.22", "Mo 1.67 0.57 0.11", "Mo 0.04 -1.38 1.15", "Mo 0.24 -1.45 -1.00", "Mo -0.19 1.00 1.37"], "nearest_slab_atoms_ang": ["H 0.85 -3.38 -0.62", "H 2.79 2.32 0.86", "H 3.61 1.43 -0.55", "H -3.57 0.10 -1.48", "O -0.47 2.43 -3.25", "H -4.04 0.35 0.27", "C -4.11 0.74 -0.76", "C 0.77 -3.83 -1.65", "H 0.58 3.45 -0.72", "H 1.40 -3.27 -2.36", "H -3.70 1.76 -0.79", "C 3.51 2.38 0.01", "H -1.78 -3.11 0.49", "H -0.26 -3.89 -2.00", "H -0.91 3.26 -3.03", "H 2.52 -0.53 -2.55", "H -4.16 -1.94 -0.17", "O 0.26 0.46 -4.72"]}, "reacted": {"shape": "three-dimensional", "distances_between_neighbours_ang": [2.28, 2.3, 2.3, 2.32, 2.42, 2.45, 2.5, 2.52, 2.67, 2.7, 2.73, 2.81, 3.38], "each_atom's_nearest_in_the_slab_ang": ["H 1.88, C 2.75", "H 3.50", "H 3.08, H 3.32, H 3.37", "O 2.27, H 2.35", "O 2.40, H 2.40", "H 1.85, O 1.99"], "heights_over_the_clean_slab's_highest_atom_but_H_ang": [-0.69, 0.7, 0.32, -1.97, -1.07, -1.86], "slab_bonds_parted": {"H–O": 1}, "largest_move_of_a_slab_atom_but_H_ang": 3.19, "bader_charge_e": 1.31, "atoms'_Hirshfeld_moments_muB": [0.0, 0.0, 0.0, 0.0, 0.0, 0.0], "moment_of_the_cell_muB": 0.0, "highest_filled_and_lowest_empty_level_on_the_mesh_from_the_vacuum_eV": [-3.13, -2.07], "distance_to_its_periodic_image_ang": 10.0, "atoms_from_its_middle_ang": ["Mo -0.43 -1.73 0.07", "Mo 0.85 -0.10 1.46", "Mo -1.37 0.38 1.08", "Mo -1.09 0.60 -1.21", "Mo 0.77 1.55 -0.31", "Mo 1.27 -0.71 -1.10"], "nearest_slab_atoms_ang": ["H -0.25 -1.51 -1.79", "O 2.43 -1.30 -2.61", "O -2.16 1.91 -2.72", "H -0.49 -4.03 0.43", "O 2.06 2.94 -1.78", "H 0.75 3.55 1.04", "H 0.40 -3.90 -1.12", "H -2.90 -2.55 0.76", "C -0.45 -4.39 -0.61", "C 1.81 3.82 0.97", "O -1.19 -0.08 -3.96", "H 2.37 3.05 1.52", "H -1.37 -4.16 -1.14", "H -2.33 2.84 -2.56", "H -4.42 0.66 0.72", "Si 2.57 4.17 -0.69", "Si -1.85 1.35 -4.25", "Si 2.11 -1.81 -4.07", "H -4.19 -0.56 -0.51"]}}, "states_in_HSE06+D3(BJ)": {"heaped": {"moment_of_the_cell_muB": 0.0, "highest_filled_and_lowest_empty_level_on_the_mesh_from_the_vacuum_eV": [-3.24, -1.66]}, "clean slab": {"band_edges_from_the_vacuum_on_a_2x2_mesh_through_Gamma_eV": [-7.51, -0.78]}}, "lone_adatom": {"binding_against_the_free_atom_eV": {"r²SCAN+rVV10": 0.44, "PBEsol": 0.25, "rev-vdW-DF2": 0.41, "HSE06+D3(BJ)": 0.63}, "in_r²SCAN+rVV10": {"each_atom's_nearest_in_the_slab_ang": ["H 2.77, O 2.79, H 3.12"], "heights_over_the_clean_slab's_highest_atom_but_H_ang": [-1.48], "largest_move_of_a_slab_atom_but_H_ang": 0.12, "bader_charge_e": 0.15, "atoms'_Hirshfeld_moments_muB": [5.4], "moment_of_the_cell_muB": 6.0, "highest_filled_and_lowest_empty_level_on_the_mesh_from_the_vacuum_eV": [-3.8, -1.4]}}, "free_atom's_unpaired_electrons": {"r²SCAN+rVV10": 6.0, "PBEsol": 6.0, "rev-vdW-DF2": 6.0, "HSE06+D3(BJ)": 6.0}, "bulk_metal_cohesive_energy_eV": {"r²SCAN+rVV10": 5.99, "PBEsol": 7.12, "rev-vdW-DF2": 6.76}, "clean_slab_in_r²SCAN+rVV10": {"band_edges_from_the_vacuum_on_a_2x2_mesh_through_Gamma_eV": [-6.86, -0.93]}, "other_runs": "Those of the lone adatom, the clean slab and the other references are in this pair's record of two atoms, and each smaller cluster's in its own.", "notes_on_the_results": {"doubts": ["The lone adatom lies 1.5 Å below the slab's highest atom but H, and so in the surface or a hollow of it.", "Under the heaped cluster of 5, a slab atom over 4.5 Å away moved by 0.6 Å, so its energy may include a change of the surface itself.", "An atom of the heaped cluster of 5 lies 1.9 Å below the slab's highest atom but H, and so in the surface or a hollow of it.", "Under the heaped cluster, a slab atom over 4.5 Å away moved by 0.9 Å, so its energy may include a change of the surface itself.", "An atom of the heaped cluster lies 1.5 Å below the slab's highest atom but H, and so in the surface or a hollow of it.", "In r²SCAN+rVV10 the lone adatom has sunk into the surface, while 3 of the 6 atoms of the cluster that the energies use lie over 1.5 Å higher. So its bindings against lone adatoms include the cost of bringing those up, and don't say how atoms bind when they meet on top of the surface.", "With 2, 3, 4, 5 and 6 Mo a reacted structure lies lower in r²SCAN+rVV10, so the intact ones that the energies use are only metastable."]}, "run_times": ["relaxations with a learned potential, and not DFT, 4 runs (166 atoms): 2 to 38 s each on one shared H100.", "search for a cluster's structures on the learned potential PET-MAD-S v1.6.0 (166 atoms): 1,469 s on 8 vCPUs (Intel Xeon).", "search for a cluster's structures on the learned potential PET-OMat-S v1.0.0 (166 atoms): 2,473 s on 8 vCPUs (Intel Xeon).", "r²SCAN+rVV10 points of a first look at a cluster (first steps chosen on PET-MAD-S v1.6.0, corrected to them), in the DFT code, 9 runs (166 atoms): 466 to 2,233 s each on 8 vCPUs (AMD EPYC, AMD EPYC 9755, Intel Xeon).", "r²SCAN+rVV10 points of a first look at a cluster (first steps chosen on PET-OMat-S v1.0.0, corrected to them), in the DFT code, 7 runs (166 atoms): 412 to 905 s each on 8 vCPUs (AMD EPYC, Intel Xeon).", "r²SCAN+rVV10 points of a first look at a cluster, in the DFT code, 5 runs (166 atoms): 402 to 1,597 s each on 8 vCPUs (AMD EPYC, Intel Xeon).", "r²SCAN+rVV10 points of a first look at a cluster (first steps chosen on PET-OMat-S v1.0.0, corrected to them), in the DFT code, 7 runs (166 atoms): 30 to 48 s each on one H100.", "r²SCAN+rVV10 points that relax a cluster (first steps chosen on PET-MAD-S v1.6.0, corrected to them), in the DFT code, 4 runs (166 atoms): 1,426 to 5,830 s each on 8 vCPUs (AMD EPYC, Intel Xeon).", "r²SCAN+rVV10 points that relax a cluster, in the DFT code (166 atoms): 903 s on 8 vCPUs (Intel Xeon).", "r²SCAN+rVV10 points that relax a cluster, with the search for lower states, in the DFT code, 2 runs (166 atoms): 1,464 to 1,675 s each on 16 vCPUs (Intel Xeon).", "r²SCAN+rVV10 points that relax a cluster, with the search for lower states (first steps chosen on PET-MAD-S v1.6.0, corrected to them), in the DFT code (166 atoms): 1,522 s on 16 vCPUs (Intel Xeon).", "search for a cluster's structures at the lone adatom's depth, on the learned potential PET-MAD-S v1.6.0, 2 runs (166 atoms): 802 to 854 s each on 16 vCPUs (AMD EPYC).", "search for a cluster's structures at the lone adatom's depth, on the learned potential PET-OMat-S v1.0.0, 2 runs (166 atoms): 404 to 830 s each on 16 vCPUs (AMD EPYC, Intel Xeon).", "r²SCAN+rVV10 points that relax a cluster (first steps chosen on PET-OMat-S v1.0.0, corrected to them), in the DFT code, 2 runs (166 atoms): 4,348 to 5,708 s each on 8 vCPUs (Intel Xeon).", "r²SCAN+rVV10 points of a first look at a cluster (first steps chosen on PET-MAD-S v1.6.0, corrected to them), in the DFT code, 5 runs (166 atoms): 34 to 60 s each on one H100.", "r²SCAN+rVV10 points that relax a cluster (first steps chosen on PET-MAD-S v1.6.0, corrected to them), in the DFT code, 2 runs (166 atoms): 42 to 107 s each on one H100.", "r²SCAN+rVV10 points that relax a cluster, with the search for lower states (first steps chosen on PET-MAD-S v1.6.0, corrected to them), in the DFT code (166 atoms): 63 s on one H100.", "PBEsol points that relax a cluster, with the search for lower states, in the DFT code (166 atoms): 384 s on 16 vCPUs (AMD EPYC).", "rev-vdW-DF2 points that relax a cluster, with the search for lower states, in the DFT code (166 atoms): 1,049 s on 16 vCPUs (Intel Xeon).", "HSE06+D3(BJ) single point of a cluster on its slab, with the search for lower states, in the DFT code (166 atoms): 2,605 s on 32 vCPUs (Intel Xeon).", "r²SCAN+rVV10 single points of a cluster lifted off its slab, with the search for lower states, in the DFT code (6 atoms): 285 s on 8 vCPUs (AMD EPYC 9755)."]}